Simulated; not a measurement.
{"formula": "YCd3P3", "space_group": "P6_3/mmc", "property": "effective masses", "method": {"name": "r²SCAN without spin–orbit coupling or phonons, as the bare bands' conductivity masses, averaged over each edge's carriers at 300 K", "program": "The DFT code and BoltzTraP2 26.3.1", "known_error": "In our tests against HSE06 with spin–orbit coupling, r²SCAN's mean masses were 8% off for the electrons of 12 semiconductors and 13% off for the holes of nine, which were mostly too light."}, "notes": ["A carrier's mass is the harmonic mean over directions.", "The distance to the next band is the least at one k-point, among the states within 0.1 eV of the edge.", "Spin–orbit coupling splits a degenerate valence top, and can make the holes' density-of-states mass lighter."], "values": {"electron_mass_mₑ": 0.66, "electron_masses_by_direction_mₑ": {"in the ab plane": 0.48, "along c": 2.9}, "electron_density_of_states_mass_mₑ": 3.2, "effective_density_of_conduction_states_at_300_K_per_cm3": 1.5e+20, "conduction_bottom_at": "M", "distance_to_the_next_conduction_band_eV": 0.0, "hole_mass_mₑ": 0.45, "hole_masses_by_direction_mₑ": {"in the ab plane": 0.34, "along c": 1.3}, "hole_density_of_states_mass_mₑ": 0.81, "effective_density_of_valence_states_at_300_K_per_cm3": 1.8e+19, "valence_top_at": "Γ", "distance_to_the_next_valence_band_eV": 0.0}, "structure": {"cell": {"a": 4.234, "c": 20.951}, "sites": [["Y", "2a", 0, 0, 0], ["Cd", "2c", "1/3", "2/3", 0.25], ["Cd", "4f", "1/3", "2/3", 0.6261], ["P", "2d", "1/3", "2/3", 0.75], ["P", "4f", "1/3", "2/3", 0.0746]], "relaxed_in": "r²SCAN", "starting_structure": "a guess, made by putting other elements into another crystal's structure, and relaxing or resizing it with learned potentials"}, "ground_state": {"method": "r²SCAN", "program": "dft", "energy_above_hull_meV_per_atom": 23, "magnetic_order": "none"}, "notes_on_the_results": {"notes": ["Two bands meet at the valence top, to within 5 meV.", "The remaining notes are on the crystal's structure and ground state.", "At its size, the gap in r²SCAN is typically 20 to 40% too narrow, by our tests, and can be under half the real one."]}, "run_times": {"this_property": ["r²SCAN single point with band energies (14 atoms, 128 k-points, bands at 28 k-points): 27 s on 4 vCPUs (Intel Xeon).", "r²SCAN single point with band energies, 5 runs (14 atoms, 128 k-points): from 12 s to 42 s (both of those: bands at 320 k-points) on 16 vCPUs, summing to 2.1 min.", "BoltzTraP2, band interpolation and Boltzmann transport (14 atoms, 7 bands, 421 irreducible k-points): 12 s on 4 vCPUs (AMD EPYC).", "Together these used 36 vCPU-minutes."]}}